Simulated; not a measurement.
{"property": "ideal tensile strength", "host": "RuAl2", "host_structure": "C54", "load": "tension along [0 1 0]", "series": ["Ideal strengths of C54 RuAl2", "The ideal strength of C54 crystals in tension along [0 1 0]"], "definition": "The crystal is stretched along [0 1 0], which is z, with its atoms and the other five stresses relaxed. The x axis is along [1 0 0]. The ideal strength is the first peak of the true stress against the engineering strain, along a path that keeps the cell's periodicity and the symmetry that the load leaves. It is an upper bound for a crystal with no defects, and real ones usually fail far below it.", "method": "r²SCAN, PBEsol and RPBE each relaxed the crystal and followed its own path, in VASP 6.6.1 (a patched build), in a cell of 6 atoms with 1,296 k-points and Gaussian smearing of 0.1 eV. All values are from plane waves to 600 eV and the PAW datasets Ru_sv_GW and Al. Stresses were corrected for the basis's Pulay stress. An optimiser of ours relaxed whatever the load's symmetry leaves free, until what was left should change the stress by about 1% or 0.02 GPa, though a point, even the peak, can be some 6% high where the crystal is about to give way. The highest point was then nudged, within that symmetry, and relaxed again more tightly. A fall of under 2% or 0.03 GPa isn't counted as a peak. The peak is the highest calculated point, so its strain can be off by half a step, and its stress can be about 2% low. HSE06 is a single point at r²SCAN's peak, on 32 k-points. Its stress is the slope of its energy along that path, with r²SCAN's change to the finer mesh added, so it only estimates its own peak. The runs had no spin, and at the highest stress a start from parallel moments found no lower state. r²SCAN's path was tested near its highest stress, and further back if it was unstable there. The test took the phonons by finite displacements (Phonopy), at the 6 wavevectors of a supercell of 36 atoms with 32 k-points, and long waves in every direction from the elastic constants under that stress. It misses instabilities at other wavevectors, and any that has healed by that strain. Wavevectors are in the conventional cell's reciprocal vectors. A long wave's stiffness isn't given where a phonon at Γ is imaginary. Gaps are those on the k-mesh. There is no spin–orbit coupling, zero-point motion or temperature.", "known_errors": "On the cases calculated so far, the main method missed its check against published measurements, most of them taken from abstracts or at second hand: the limit in tension should be at least the strength of the best whiskers, nanowires and sheets, and was 2.4 times that at the median of 31 axes. But it was over 10% below in 5, mostly fcc metals along [1 1 0], whose measurements are themselves doubtful. Over all, the order was right in 84% of the pairs whose measurements differ by over 30%. In a sample of cases, a finer k-mesh with less smearing moved most peaks by under 1%, but several metals' by up to 7%. Where a curve pauses, the mesh can also decide whether that pause counts as the first peak, and so change the value severalfold. Single points in a second code, our DFT code, on the same structures gave most peak stresses within 2%, and all over 1 GPa within 6%. Where PBEsol's peak was estimated in the same way as HSE06's, as a test, it missed that functional's own by 1% at the median, but by over 10% in a few cases.", "peak_stress_GPa": {"r2SCAN": 31.4, "PBEsol": 28.8, "RPBE": 25.7, "HSE06": 29.8}, "agreement": "The methods span 5.7 GPa, or 20% of their mean size.", "strain_at_the_peak_percent": {"r2SCAN": 22.5, "PBEsol": 22.5, "RPBE": 20.0}, "how_the_path_ends": {"r2SCAN, PBEsol and RPBE": "The stress passes through a smooth peak."}, "earlier_instability": "In r²SCAN the path becomes unstable at very roughly 10.2% strain and 23.8 GPa, which is 76% of its highest stress, by a long elastic wave that runs along about (1, 0, 0) in x, y and z and moves the atoms along (0, 1, 0), or else by a phonon at Γ, which is imaginary in the same test. The tests place it only between 23.5 and 26.7 GPa. Beyond that the crystal would leave this path. It may fail there, or turn into a less symmetric form that carries more, which wasn't followed.", "peak_stress_over_modulus_under_this_load_r2SCAN": 0.094, "unstrained_crystal": {"space_group": "Fddd (70)", "conventional_cell_to_which_the_indices_refer": {"r2SCAN": {"a_ang": 7.974, "b_ang": 4.703, "c_ang": 8.778}, "PBEsol": {"a_ang": 7.978, "b_ang": 4.703, "c_ang": 8.773}, "RPBE": {"a_ang": 8.1, "b_ang": 4.763, "c_ang": 8.883}}, "modulus_under_this_load_from_the_elastic_constants_r2SCAN_GPa": 335, "the_same_from_a_parabola_through_the_path's_first_three_points_r2SCAN_GPa": 335, "structure_r2SCAN": {"cell_ang": [[3.987, 4.389, 0.0], [0.0, 4.389, 2.351], [3.987, 0.0, 2.351]], "atoms_ang": ["Ru 0.000 0.000 0.000", "Ru 5.981 6.584 3.527", "Al 2.624 4.389 2.351", "Al 5.350 4.389 2.351", "Al 3.356 2.195 1.176", "Al 0.631 2.195 1.176"]}}, "path_r2SCAN": {"columns": ["strain_percent", "stress_GPa", "energy_meV_per_atom", "volume_change_percent", "strain_along_x_percent", "strain_along_y_percent", "the_Ru–Al_bond_that_stretches_most_ang", "gap_eV"], "rows": ["0.0 | 0.0 | 0.0 | 0.0 | 0.0 | 0.0 | 2.718 | 0.17", "1.0 | 3.24 | 1.4 | 0.6 | -0.2 | -0.2 | 2.74 | 0.22", "2.5 | 7.72 | 8.4 | 1.6 | -0.3 | -0.6 | 2.773 | 0.28", "5.0 | 14.2 | 31.7 | 3.2 | -0.5 | -1.2 | 2.829 | 0.36", "7.5 | 19.4 | 67.0 | 4.9 | -0.6 | -1.9 | 2.887 | 0.4", "10.0 | 23.5 | 111.8 | 6.6 | -0.6 | -2.5 | 2.945 | 0.4", "12.5 | 26.7 | 163.9 | 8.3 | -0.5 | -3.2 | 3.005 | 0.38", "15.0 | 28.9 | 221.1 | 10.1 | -0.4 | -3.9 | 3.065 | 0.35", "17.5 | 30.4 | 281.9 | 11.9 | -0.2 | -4.6 | 3.126 | 0.29", "20.0 | 31.3 | 344.6 | 13.6 | 0.1 | -5.4 | 3.188 | 0.21", "22.5 | 31.4 | 408.1 | 15.4 | 0.5 | -6.3 | 3.253 | 0.14", "25.0 | 31.1 | 471.0 | 17.1 | 0.9 | -7.1 | 3.316 | 0.0", "27.5 | 30.2 | 532.3 | 18.9 | 1.5 | -8.1 | 3.383 | 0.0"]}, "tests_of_stability_r2SCAN": {"columns": ["strain_percent", "lowest_phonon", "stiffness_of_the_softest_long_wave_GPa"], "rows": ["10.0 | 0.95 THz at Γ | 32.2", "12.5 | 1.51i THz at Γ | –", "15.0 | 2.21i THz at Γ | –", "17.5 | 2.66i THz at Γ | –"]}, "path_PBEsol_strain_percent_and_stress_GPa": "0.0 0.0; 1.0 3.08; 2.5 7.32; 5.0 13.4; 7.5 18.3; 10.0 22.1; 12.5 24.9; 15.0 26.9; 17.5 28.2; 20.0 28.7; 22.5 28.8; 25.0 28.3; 27.5 27.4", "path_RPBE_strain_percent_and_stress_GPa": "0.0 -0.01; 1.0 2.77; 2.5 6.59; 5.0 12.1; 7.5 16.5; 10.0 19.8; 12.5 22.4; 15.0 24.1; 17.5 25.2; 20.0 25.7; 22.5 25.7; 25.0 25.3; 27.5 24.4", "at_the_highest_stress_r2SCAN": {"space_group": "Fddd (70)", "stresses_xx_yy_zz_yz_xz_xy_GPa_tension_positive": [0.07, 0.0, 31.4, 0.0, 0.0, 0.0], "bonds_in_the_cell_with_their_lengths_unstrained_and_here_ang": ["8 Ru–Al: 2.72 to 3.25", "4 Al–Al: 2.67 to 3.04", "2 Al–Al: 2.73 to 3.02", "4 Al–Al: 2.60 to 2.71", "8 Ru–Al: 2.57 to 2.56", "4 Ru–Al: 2.62 to 2.50"], "structure": {"cell_ang": [[4.008, 4.113, 0.0], [0.0, 4.113, 2.881], [4.008, 0.0, 2.881]], "atoms_ang": ["Ru 0.000 0.000 0.000", "Ru 6.013 6.170 4.321", "Al 2.497 4.113 2.881", "Al 5.520 4.113 2.881", "Al 3.515 2.057 1.440", "Al 0.493 2.057 1.440"]}}, "gaps_there_on_HSE06's_mesh_eV": {"HSE06": 0.39, "r2SCAN": 0.15}, "run_times": ["r²SCAN relaxation of the crystal, in VASP (6 atoms): 1,111 s on 16 vCPUs (AMD EPYC).", "r²SCAN relaxations along the path, in VASP, 2 runs (6 atoms): 691 to 1,235 s each on 16 vCPUs (AMD EPYC).", "r²SCAN single point at the peak, and a trial of moments, in VASP (6 atoms): 540 s on 16 vCPUs (Intel Xeon).", "HSE06 single point at the peak, in VASP (6 atoms): 454 s on 32 vCPUs (AMD EPYC).", "r²SCAN single point at the peak, in VASP (6 atoms): 29 s on 16 vCPUs (AMD EPYC).", "r²SCAN phonons and stiffness of the unstrained crystal, in VASP (36 atoms): 3,936 s on 32 vCPUs (AMD EPYC).", "r²SCAN phonons and stiffness of the strained crystal, in VASP, 4 runs (36 atoms): 2,078 to 2,916 s each on 32 vCPUs (AMD EPYC, Intel Xeon).", "PBEsol relaxation of the crystal, in VASP (6 atoms): 169 s on 16 vCPUs (AMD EPYC).", "PBEsol relaxations along the path, in VASP (6 atoms): 900 s on 16 vCPUs (AMD EPYC).", "RPBE relaxation of the crystal, in VASP (6 atoms): 170 s on 16 vCPUs (AMD EPYC).", "RPBE relaxations along the path, in VASP (6 atoms): 705 s on 16 vCPUs (AMD EPYC)."]}